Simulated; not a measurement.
{"formula": "TaRuBe", "space_group": "P-62m", "property": "orbital make-up of the electronic states", "method": {"name": "r²SCAN, with Löwdin's projections of the states", "program": "our DFT code", "known_error": "In our tests on 61 crystals, our DFT code and VASP agreed within 0.05 eV on a centre and 1 point on a share nine times in ten, but another choice of orbitals often changes a share by 10 to 60% of itself, and typically moves a centre by 0.1 eV, or by 0.3 for an early metal's d and 0.7 for a metal's p."}, "notes": ["Our DFT code projects the states on free atoms' orbitals, made orthogonal by Löwdin's method, and our own script averages over energy, so counts and shares are approximate.", "A shell's centre is the mean energy of the middle 80% of its filled states, over all its element's atoms, and its marks are the means around their 10% and 90% points. Its count includes its share of the bonds, so a formally empty shell has one too.", "Energies are from the Fermi level, and states are counted down to −12 eV, or −17 for Ta 5d. A shell may have gaps between its marks, so its centre is a mean and needn't be a level. Weight in a distant band can pull a mark far out, and the centre too.", "Densities of states are of both spins, and are converged to about 5%, except beside narrow peaks and in dips. Those at the Fermi level are averaged over about 0.1 eV, so beside a steep edge they take in its tail.", "The rest of the states lies in shells that aren't named, such as most elements' outer s, or in no orbital, as between the atoms. Most metals' empty p shells aren't projected on, so their neighbours' counts and shares take in part of that weight.", "These states are calculated without spin–orbit coupling, which would split Ta 5d."], "structure": {"cell": {"a": 6.542, "c": 3.132}, "sites": [["Ta", "3f", 0.4082, 0, 0], ["Ru", "3g", 0.7452, 0, 0.5], ["Be", "1a", 0, 0, 0], ["Be", "2d", "1/3", "2/3", 0.5]], "relaxed_in": "r²SCAN", "starting_structure": "a guess, made by putting other elements into another crystal's structure, and relaxing or resizing it with learned potentials"}, "values": {"filled_shells": {"Ta 5d": {"electrons_per_atom": 3.7, "centre_eV": -2.62, "lower_mark_eV": -5.2, "upper_mark_eV": -0.6}, "Ru 4d": {"electrons_per_atom": 7.2, "centre_eV": -2.89, "lower_mark_eV": -5.0, "upper_mark_eV": -1.1}}, "states_at_the_fermi_level_per_eV_per_atom": 0.19, "mean_states_per_eV_per_atom_in_ranges_from_the_fermi_level": {"−1.5 to 0 eV": 0.68, "−0.3 to 0 eV": 0.32, "0 to 0.3 eV": 0.17, "0 to 1.5 eV": 0.41}, "shares_at_the_fermi_level_percent": {"Ta 5d": 45, "Ru 4d": 29, "the rest": 26}, "states_at_the_fermi_level_per_eV_per_atom_of_its_element": {"Ta 5d": 0.26, "Ru 4d": 0.17}}, "ground_state": {"method": "r²SCAN", "program": "our DFT code", "energy_above_hull_meV_per_atom": 0, "magnetic_order": "none"}, "notes_on_the_results": {"notes": ["Within 1.5 eV of the Fermi level the density of states, per eV and atom and averaged over about 0.1 eV, is highest (1.03) at −0.95 eV. Within 1.5 eV of the Fermi level it is lowest (0.10) at +0.70 eV."]}, "run_times": {"this_property": ["Our DFT code, r²SCAN single point with density of states (9 atoms, 539 k-points, 3,024-point k-mesh for the density of states): 23 s on 16 vCPUs (Intel Xeon)."]}}